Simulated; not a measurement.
{"title": "Diffusion of S through CuAl₂, as an interstitial", "series": ["Light impurities in CuAl₂, between the sites", "S in intermetallic compounds, between the sites"], "method": "Plane-wave PAW DFT in VASP 6.6.1, in a neutral periodic cell of the ideal crystal, of fixed size, with no spin–orbit coupling. The supercells have no spin, though PBEsol tested the guest's main structures for a moment. The learned potentials PET-MAD-S 1.6 and PET-OMat-S 1.0 proposed structures and shaped the optimiser's steps, and give none of the values. r²SCAN relaxed them with quicker settings: a coarse 2×2×2 k-mesh, a smearing of 0.2 eV, a cutoff of 400 eV, and softer PAW datasets, some with fewer semicore shells. Those also gave the guest's force constants, by central differences with the host held still. Its final energies are single points at 500 eV, with the recommended or harder datasets, on a 5×5×5 mesh in the coarse mesh's density (Harris's energy), extrapolated from a smearing of 0.1 eV to none. For those each structure was given any symmetry that it had within 0.1 Å, and stretched to those datasets' lattice, which was relaxed at 800 eV. r²SCAN+rVV10, PBEsol and RPBE gave single points at those structures on the coarse mesh, stretched to each one's own lattice (for r²SCAN+rVV10 only to first order, by the pressure), and take r²SCAN's correction for the mesh and its force constants. Each relaxed its own gases and elements.", "search": "Between them the potentials found 15 forms and tried 51 paths. r²SCAN's runs on those that could matter numbered 17 for single points, 1 for relaxations and 2 for searches for saddles. Each new saddle that converged was followed down to its ends. Twenty random cases were searched again, harder and from another seed but with the same potentials. They gave no path that was over 0.02 eV (1%) lower. The guest may push out a host atom that stays near, but the crystal has no other defect. In a real film, grain boundaries are often much faster than the lattice.", "definitions": "A migration barrier is the highest saddle of the lowest path found on which the guest can travel without end in those directions, over its lowest form. Directions are on the conventional cell's three axes. The diffusivity is a lone interstitial's, from harmonic transition-state theory for each hop found, summed over the crystal's network of them. It counts only the guest's own vibrations, and leaves out the host's, tunnelling, recrossing, expansion, melting and changes of phase. The theory fails where a barrier is under a few kT, and an error of 0.1 eV is 0.75 decades at 400 °C. The activation energy and D₀ are those of the tangent to ln D against 1/kT. The permeability is the interstitials' steady flux times a film's thickness, with 1 bar of each named gas on one side and no guest on the other. It assumes a dilute solution, surfaces in equilibrium with the gases, and that no compound of the guest forms, so under a reactive gas it's only a coefficient, to be scaled down to the guest's real activity. A relaxation volume is the defect's swelling of the crystal at a fixed shape: the rise in the cell's pressure times its volume, over the bulk modulus for an even scaling of the perfect crystal. A free crystal's can differ much where the crystal is anisotropic or its atoms shift under pressure, and a small one even in sign. The strain energy is roughly what the even swelling would release, and hasn't been taken off.", "known_errors": "We found no sound measurement for this sort of guest and host, so these values are unchecked. In tests, a still finer mesh moved barriers by up to 0.04 eV (3%) in eight cases, harder datasets at 600 eV by up to 0.01 eV (1%) in six, and a self-consistent density by as much in five. The fine mesh's own correction can be 0.2 eV (about 10%), so the path that the coarse one chose may not be quite the lowest. The cell's size wasn't tested. Relaxation volumes come from the coarse mesh, and were up to 12% off for five interstitials, and probably about 20% for copper's vacancy, though one doubtful test gave 50%. A hop that seemed to lie well under the highest had only one single point, which can miss its top.", "host": {"name": "CuAl₂", "structure": "the θ phase", "space_group": "I4/mcm (140)", "r²SCAN lattice constants, Å": [5.994, 5.994, 4.793], "r²SCAN bulk modulus, under a uniform stretch with no relaxation, GPa": 113, "supercell": "96 sites, about 12 Å or more from their images", "formation energy, eV per atom": {"r²SCAN": -0.16, "r²SCAN+rVV10": -0.15, "PBEsol": -0.17, "RPBE": -0.15}, "r²SCAN mean Bader charges, e": {"Cu": -2.06, "Al": 1.03}}, "traps": "In r²SCAN, the Al vacancy binds this guest by 1.29 eV. In r²SCAN, the Cu vacancy binds this guest by 0.54 eV. That vacancy isn't a plain one: with the guest a host atom takes another element's site. With vacancies in equilibrium, r²SCAN has at most about 10^-1 of the guests as interstitials at 400 °C. So a measured diffusivity would be that much lower, unless the guest moves faster with vacancies, which wasn't calculated. Such traps lower the effective diffusivity, but not the steady permeation by interstitials.", "values": {"migration barrier along [0 0 1], eV": {"static": {"r²SCAN": 1.27, "r²SCAN+rVV10": 1.27, "PBEsol": 1.03, "RPBE": 0.99}, "with zero-point energies": {"r²SCAN": 1.25, "r²SCAN+rVV10": 1.24, "PBEsol": 1.0, "RPBE": 0.96}}, "migration barrier in all three dimensions, eV": {"static": {"r²SCAN": 2.14, "r²SCAN+rVV10": 2.13, "PBEsol": 1.68, "RPBE": 1.68}, "with zero-point energies": {"r²SCAN": 2.12, "r²SCAN+rVV10": 2.11, "PBEsol": 1.66, "RPBE": 1.66}}, "agreement": "r²SCAN, r²SCAN+rVV10, PBEsol and RPBE put the lowest static barrier from 0.99 to 1.27 eV, a spread of 22% of r²SCAN's value.", "diffusivity in the fastest direction": {"direction, in r²SCAN at 400 °C": "along [0 0 1]", "log₁₀ D, with D in m²/s": {"100 °C": {"r²SCAN": -23.0, "r²SCAN+rVV10": -22.9, "PBEsol": -19.7, "RPBE": -19.2}, "400 °C": {"r²SCAN": -15.4, "r²SCAN+rVV10": -15.3, "PBEsol": -13.5, "RPBE": -13.3}, "800 °C": {"r²SCAN": -11.8, "r²SCAN+rVV10": -11.8, "PBEsol": -10.7, "RPBE": -10.5}}, "activation energy at 400 °C, eV": {"r²SCAN": 1.27, "r²SCAN+rVV10": 1.26, "PBEsol": 1.02, "RPBE": 0.99}, "log₁₀ D₀ at 400 °C, with D₀ in m²/s": {"r²SCAN": -5.9, "r²SCAN+rVV10": -5.9, "PBEsol": -5.9, "RPBE": -5.9}}, "diffusivity in the slowest direction": {"direction, in r²SCAN at 400 °C": "within the (0 0 1) plane", "log₁₀ D, with D in m²/s": {"100 °C": {"r²SCAN": -34.7, "r²SCAN+rVV10": -34.5, "PBEsol": -28.5, "RPBE": -28.4}, "400 °C": {"r²SCAN": -21.8, "r²SCAN+rVV10": -21.7, "PBEsol": -18.4, "RPBE": -18.3}, "800 °C": {"r²SCAN": -15.8, "r²SCAN+rVV10": -15.8, "PBEsol": -13.7, "RPBE": -13.6}}, "activation energy at 400 °C, eV": {"r²SCAN": 2.14, "r²SCAN+rVV10": 2.13, "PBEsol": 1.68, "RPBE": 1.67}, "log₁₀ D₀ at 400 °C, with D₀ in m²/s": {"r²SCAN": -5.8, "r²SCAN+rVV10": -5.8, "PBEsol": -5.8, "RPBE": -5.8}}, "log₁₀ of the permeability in the fastest direction, in atoms m⁻¹ s⁻¹": {"under S₂": {"100 °C": {"r²SCAN": 2.9, "r²SCAN+rVV10": 4.7, "PBEsol": 7.9, "RPBE": 4.5}, "400 °C": {"r²SCAN": 9.4, "r²SCAN+rVV10": 10.4, "PBEsol": 12.2, "RPBE": 10.3}, "800 °C": {"r²SCAN": 12.5, "r²SCAN+rVV10": 13.2, "PBEsol": 14.3, "RPBE": 13.1}}, "under H₂S and H₂": {"100 °C": {"r²SCAN": -5.0, "r²SCAN+rVV10": -3.2, "PBEsol": -2.0, "RPBE": -2.8}, "400 °C": {"r²SCAN": 6.1, "r²SCAN+rVV10": 7.1, "PBEsol": 7.8, "RPBE": 7.3}, "800 °C": {"r²SCAN": 11.4, "r²SCAN+rVV10": 12.0, "PBEsol": 12.4, "RPBE": 12.1}}}}, "the lowest form, in r²SCAN": {"form": "The guest lies 1.81 Å from the nearest site, which is one of Al.", "guest's nearest atoms' distances, Å": {"Al": [2.27, 2.27, 2.27, 2.27]}, "guest's Bader charge, e": -1.82, "guest's Bader volume, Å³": 22.4, "quanta of the guest's vibrations, meV": [38, 38, 39], "relaxation volume, Å³": 24.5, "strain energy of the fixed cell, eV": 0.15, "atoms around the guest (x y z from it, Å)": "Al 1.32 -1.32 1.30; Al -1.32 1.32 1.30; Al -1.32 -1.32 -1.30; Al 1.32 1.32 -1.30; Cu 3.11 0.00 0.00; Cu -3.11 0.00 0.00; Cu 0.00 3.11 0.00; Cu 0.00 -3.11 0.00; Al 2.14 2.14 1.27; Al -2.14 -2.14 1.27; Al 2.14 -2.14 -1.27; Al -2.14 2.14 -1.27"}, "the highest saddle for travel along [0 0 1], in r²SCAN": {"on a hop in which": "the guest moves 2.4 Å", "form": "The guest lies 1.68 Å from the nearest site, which is one of Al.", "guest's nearest atoms' distances, Å": {"Al": [2.28, 2.28, 2.31, 2.59, 2.59], "Cu": [2.81, 2.81, 2.81, 2.81]}, "guest's Bader charge, e": -1.82, "guest's Bader volume, Å³": 21.8, "quanta of the guest's vibrations across the path, meV": [34, 35], "relaxation volume, Å³": 25.1, "strain energy of the fixed cell, eV": 0.16, "atoms around the guest (x y z from it, Å)": "Al -0.69 -2.18 0.00; Al 2.18 0.69 0.00; Al -1.64 1.64 0.00; Al -0.20 0.20 2.58; Al -0.20 0.20 -2.58; Cu -2.42 -0.74 -1.23; Cu 0.74 2.42 -1.23; Cu -2.42 -0.74 1.23; Cu 0.74 2.42 1.23; Al 1.70 -1.70 2.47; Al 1.70 -1.70 -2.47"}, "the highest saddle for travel in all three dimensions, in r²SCAN": {"on a hop in which": "the guest moves 4.24 Å", "form": "The guest lies 1.43 Å from the nearest site, which is one of Al. Sites with no atom of their own within 0.7 Å: Al (1.4 Å from the guest), Al (1.4 Å from the guest). An atom of Al (2.2 Å from the guest) lies off the sites, or shares one. An atom of Al (2.2 Å from the guest) lies off the sites, or shares one.", "guest's nearest atoms' distances, Å": {"Al": [2.2, 2.2, 2.76, 2.76], "Cu": [2.24, 2.35]}, "guest's Bader charge, e": -1.57, "guest's Bader volume, Å³": 19.5, "quanta of the guest's vibrations across the path, meV": [29, 49], "relaxation volume, Å³": 26.0, "strain energy of the fixed cell, eV": 0.17, "atoms around the guest (x y z from it, Å)": "Al -0.93 -0.69 1.86; Al 0.69 0.93 -1.86; Cu 1.59 -1.59 0.00; Cu -1.66 1.66 0.00; Al 2.39 0.61 1.24; Al -0.61 -2.39 -1.24; Al 0.47 2.55 1.26; Al -2.55 -0.47 -1.26; Cu 1.43 -1.45 2.46; Cu 1.45 -1.43 -2.46; Cu -1.60 1.61 2.46; Cu -1.61 1.60 -2.46"}, "path": {"about": "These hops can be repeated without end, with any steps between forms that differ by under 0.35 Å, which are taken to have no barrier and aren't listed. Energies here are r²SCAN's with the quicker settings, which can be 0.1 eV or more off, over form A, which is the lowest. A form with no energy wasn't fully relaxed in DFT, and its shape may be a learned potential's.", "forms": {"A": {"energy, eV": 0.0, "form": "The guest lies 1.81 Å from the nearest site, which is one of Al.", "guest's nearest atoms' distances, Å": {"Al": [2.27, 2.27, 2.27, 2.27]}}}, "hops": [{"from": "A", "to": "A", "in which": "the guest moves 2.4 Å", "top, eV": 1.22}]}, "run_times": ["a perfect crystal, relaxed in r²SCAN in VASP, 4 runs (1 to 6 atoms): 50 to 1,471 s each on 32 vCPUs (AMD EPYC, Intel Xeon).", "a perfect crystal, relaxed in PBEsol in VASP, 3 runs (1 to 6 atoms): 27 to 657 s each on 32 vCPUs (AMD EPYC).", "a perfect crystal, relaxed in RPBE in VASP, 3 runs (1 to 6 atoms): 27 to 984 s each on 32 vCPUs (AMD EPYC, Intel Xeon).", "a perfect crystal, relaxed in r²SCAN+rVV10 in VASP, 3 runs (1 to 6 atoms): 52 to 1,586 s each on 32 vCPUs (AMD EPYC, Intel Xeon).", "a reference gas, relaxed in r²SCAN in VASP, with its vibrations, 3 runs (2 to 3 atoms): 197 to 384 s each on 16 vCPUs (AMD EPYC).", "a reference gas, relaxed in PBEsol in VASP, with its vibrations, 3 runs (2 to 3 atoms): 159 to 232 s each on 16 vCPUs (AMD EPYC).", "a reference gas, relaxed in RPBE in VASP, with its vibrations, 3 runs (2 to 3 atoms): 90 to 222 s each on 16 vCPUs (AMD EPYC, Intel Xeon).", "a reference gas, relaxed in r²SCAN+rVV10 in VASP, with its vibrations, 3 runs (2 to 3 atoms): 550 to 1,131 s each on 16 vCPUs (AMD EPYC, Intel Xeon).", "single points in r²SCAN and r²SCAN+rVV10 in VASP, with Bader charges by critic2, and r²SCAN's levels on the fine mesh, 4 runs (96 to 97 atoms): 1,627 to 5,117 s each on 32 vCPUs (AMD EPYC, Intel Xeon).", "a PBEsol single point in VASP, on the coarse mesh, 4 runs (96 to 97 atoms): 329 to 500 s each on 16 vCPUs (AMD EPYC, Intel Xeon).", "a RPBE single point in VASP, on the coarse mesh, 4 runs (96 to 97 atoms): 374 to 535 s each on 16 vCPUs (AMD EPYC).", "a search for forms and paths with the learned potential PET-MAD-S 1.6, which only proposes structures (97 atoms): 808 s on 8 vCPUs (AMD EPYC).", "a search for forms and paths with the learned potential PET-OMat-S 1.0, which only proposes structures (97 atoms): 589 s on 8 vCPUs (AMD EPYC).", "the choice of the next runs, with any further paths from the learned potential PET-MAD-S 1.6, 4 runs: 2 s each on 4 vCPUs (AMD EPYC, Intel Xeon).", "a r²SCAN single point in VASP, to screen a proposed structure, 17 runs (97 atoms): 330 to 1,053 s each on 16 vCPUs (AMD EPYC, Intel Xeon).", "a r²SCAN relaxation in VASP, with the guest's force constants (97 atoms): 2,403 s on 32 vCPUs (AMD EPYC).", "a r²SCAN search for a saddle in VASP, with the guest's force constants and a descent to its ends, 2 runs (97 atoms): 3,900 to 5,132 s each on 32 vCPUs (AMD EPYC).", "PBEsol single points in VASP, with and without spin, 2 runs (97 atoms): 1,043 to 1,175 s each on 16 vCPUs (AMD EPYC)."]}